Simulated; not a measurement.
{"material": "amorphous Si₆₂Sc₂₂Al₁₁Ta₅ oxide", "family": "silicate, aluminate and oxynitride glasses", "design": {"Al": 11, "Mg": 0, "Sr": 0, "La": 0, "Y": 0, "Sc": 22, "Ta": 5, "Ti": 0, "nitrogen": 0}, "nominal_atomic_percent": {"Si": 21.68, "Sc": 7.69, "Al": 3.85, "Ta": 1.75, "O": 65.03}, "method": "One small cell of this glass, which a learned potential quenched from the melt. r²SCAN in the DFT code relaxed the atoms without spin, in a cell whose volume the potential had set, and HSE06 was run on the result. A gap lies between a cell's highest filled and lowest empty levels at Γ, so tail and defect states count. The formation energy is from the elements' crystals and O₂ and N₂ molecules, with no correction. The quench is many orders of magnitude faster than any real melt's, and the glass has no hydrogen or pores, so a deposited film may be denser or lighter. This composition may crystallise or unmix when it is really melted.", "check_against_measurements": "None of these values has been checked against measurements.", "atoms_in_the_cell": {"Al": 3, "O": 50, "Sc": 6, "Si": 17, "Ta": 1}, "shows_crystalline_order": false, "formation_energy_ev_per_atom": -3.089, "r2scan_gap_ev": 4.358, "hse06_gap_ev": 5.596, "relaxation": {"converged": true, "steps": 7, "energy_change_ev": -0.138, "largest_force_left_ev_per_angstrom": 0.06}, "structure_from_the_learned_potential": {"cubic_cell_side_angstrom": 10.307, "positions_angstrom": {"Al": [[1.795, 1.543, 9.78], [4.808, 9.266, 3.377], [6.483, 7.872, 5.458]], "O": [[6.049, 5.025, 8.908], [7.578, 8.162, 4.184], [6.533, 2.399, 1.425], [9.91, 1.506, 1.849], [9.117, 4.091, 0.31], [3.484, 9.926, 6.903], [0.383, 4.708, 2.546], [0.727, 5.844, 0.116], [6.94, 1.03, 6.701], [2.365, 7.971, 5.541], [5.276, 7.865, 2.459], [4.412, 4.415, 5.284], [9.086, 10.158, 7.371], [0.835, 8.58, 7.549], [7.01, 8.612, 6.874], [0.302, 4.25, 8.342], [7.871, 1.718, 3.64], [5.713, 0.357, 3.063], [1.272, 3.114, 0.178], [2.254, 0.831, 1.028], [3.003, 6.556, 2.204], [0.731, 6.136, 6.565], [4.677, 6.482, 0.211], [10.076, 8.044, 5.12], [9.487, 7.192, 2.66], [7.819, 2.551, 8.644], [6.964, 5.321, 0.997], [9.492, 9.839, 3.366], [0.512, 0.336, 9.382], [7.031, 9.977, 9.036], [1.193, 3.659, 5.966], [9.309, 8.65, 9.486], [7.726, 4.7, 3.645], [2.836, 4.899, 7.68], [7.0, 3.597, 6.334], [7.015, 7.445, 9.784], [1.302, 1.066, 6.407], [4.291, 7.393, 7.265], [3.543, 8.748, 0.702], [6.237, 6.16, 5.743], [3.14, 9.725, 3.119], [8.004, 9.465, 1.132], [4.903, 8.652, 5.065], [2.859, 2.96, 3.463], [9.239, 2.383, 6.381], [3.732, 1.951, 5.823], [5.515, 2.799, 3.903], [0.178, 1.957, 4.198], [1.139, 8.788, 1.582], [2.851, 1.665, 8.42]], "Sc": [[7.198, 3.493, 10.207], [1.11, 6.614, 1.879], [8.77, 5.286, 2.069], [9.916, 9.933, 1.022], [4.66, 5.502, 7.351], [1.211, 2.933, 2.362]], "Si": [[2.872, 1.096, 6.925], [2.548, 9.648, 1.637], [3.733, 8.487, 6.254], [3.945, 2.969, 4.606], [6.403, 1.751, 2.871], [0.289, 4.363, 9.963], [1.328, 4.769, 7.181], [9.332, 1.156, 3.327], [7.45, 10.002, 7.458], [0.407, 2.274, 5.809], [4.14, 7.383, 1.442], [7.709, 8.863, 9.998], [0.908, 7.676, 6.18], [9.118, 8.279, 3.835], [10.16, 9.53, 8.372], [7.798, 2.38, 7.074], [6.183, 6.117, 10.128]], "Ta": [[6.396, 4.504, 4.87]]}}, "structure_relaxed_by_dft": {"cubic_cell_side_angstrom": 10.307, "positions_angstrom": {"Al": [[1.803, 1.563, 9.765], [4.794, 9.278, 3.327], [6.454, 7.857, 5.439]], "O": [[6.062, 5.018, 8.898], [7.565, 8.14, 4.179], [6.605, 2.406, 1.475], [9.882, 1.517, 1.875], [9.118, 4.095, 0.323], [3.524, 9.921, 6.898], [0.372, 4.666, 2.518], [0.708, 5.854, 0.11], [6.919, 1.032, 6.734], [2.329, 7.997, 5.52], [5.266, 7.92, 2.349], [4.43, 4.431, 5.316], [9.034, 10.109, 7.362], [0.832, 8.6, 7.556], [6.921, 8.622, 6.866], [0.306, 4.228, 8.355], [7.882, 1.707, 3.707], [5.72, 0.377, 3.095], [1.281, 3.131, 0.192], [2.2, 0.847, 1.022], [2.997, 6.59, 2.106], [0.754, 6.147, 6.612], [4.692, 6.53, 0.118], [10.037, 8.015, 5.145], [9.49, 7.174, 2.673], [7.843, 2.512, 8.682], [6.957, 5.306, 0.991], [9.478, 9.826, 3.391], [0.496, 0.392, 9.34], [7.025, 9.957, 9.059], [1.186, 3.666, 5.972], [9.334, 8.712, 9.526], [7.729, 4.708, 3.666], [2.838, 4.843, 7.696], [7.058, 3.592, 6.388], [7.082, 7.417, 9.787], [1.347, 1.065, 6.386], [4.262, 7.369, 7.217], [3.502, 8.793, 0.627], [6.246, 6.14, 5.744], [3.132, 9.731, 3.07], [8.008, 9.444, 1.163], [4.868, 8.61, 5.01], [2.871, 2.991, 3.477], [9.273, 2.32, 6.434], [3.768, 1.967, 5.837], [5.54, 2.839, 3.924], [0.186, 1.943, 4.208], [1.109, 8.8, 1.569], [2.874, 1.68, 8.414]], "Sc": [[7.214, 3.475, 10.232], [1.113, 6.602, 1.864], [8.759, 5.295, 2.075], [9.912, 9.956, 0.989], [4.621, 5.49, 7.378], [1.229, 2.911, 2.355]], "Si": [[2.907, 1.1, 6.918], [2.522, 9.658, 1.597], [3.715, 8.478, 6.213], [3.959, 3.004, 4.618], [6.43, 1.757, 2.915], [0.287, 4.368, 9.975], [1.326, 4.755, 7.197], [9.333, 1.14, 3.352], [7.4, 9.981, 7.477], [0.424, 2.26, 5.812], [4.126, 7.431, 1.333], [7.718, 8.857, 10.023], [0.895, 7.69, 6.2], [9.104, 8.261, 3.839], [10.149, 9.557, 8.367], [7.821, 2.339, 7.12], [6.204, 6.105, 10.11]], "Ta": [[6.436, 4.481, 4.918]]}}, "run_times": ["a learned potential's quench at 7 K/ps in LAMMPS, 4 melts to a run, 4 runs (398 to 403 atoms): 3,270 to 4,463 s each on 4 vCPUs (AMD EPYC).", "a learned potential's quench of 6 small cells in LAMMPS (80 atoms): 206 s on 4 vCPUs (AMD EPYC).", "r²SCAN relaxation, 6 runs (77 to 83 atoms): 21 to 101 s each on 16 vCPUs (AMD EPYC, Intel Xeon).", "r²SCAN single point, 6 runs (77 to 83 atoms): 4 to 25 s each on 16 vCPUs (AMD EPYC, Intel Xeon).", "HSE06 single point, 6 runs (77 to 83 atoms): 15 to 41 s each on 16 vCPUs (AMD EPYC, Intel Xeon)."]}